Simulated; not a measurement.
{"material": "amorphous Sb₂₅Si₁₁Ge₈Te₅₆", "family": "chalcogenide glasses", "design": {"Ge": 8, "As": 0, "Sb": 25, "Si": 11, "Ga": 0, "chalcogens": {"Te": 100}}, "nominal_atomic_percent": {"Sb": 25, "Si": 11, "Ge": 8, "Te": 56.0}, "method": "One small cell of this glass, which a learned potential quenched from the melt. r²SCAN-D3 in the DFT code relaxed the atoms without spin, in a cell whose volume the potential had set, and HSE06 was run on the result. A gap lies between a cell's highest filled and lowest empty levels at Γ. The gap without tail states leaves about four orbitals per hundred atoms out of each band. The formation energy is from the elements' crystals, with no correction. The quench is many orders of magnitude faster than any real melt's, and the glass has no hydrogen or pores, so a deposited film may be denser or lighter. This composition may crystallise or unmix when it is really melted. In tests r²SCAN-D3 lowered the potential's resting cells by 20 to 75 meV/atom, so the potential's structures are approximate.", "check_against_measurements": "None of these values has been checked against measurements.", "atoms_in_the_cell": {"Ge": 6, "Sb": 20, "Si": 9, "Te": 45}, "shows_crystalline_order": false, "formation_energy_ev_per_atom": 0.001, "r2scan_gap_ev": 0.729, "r2scan_gap_without_tail_states_ev": 1.129, "hse06_gap_ev": 0.976, "hse06_gap_without_tail_states_ev": 1.454, "relaxation": {"converged": true, "steps": 9, "energy_change_ev": -2.067, "largest_force_left_ev_per_angstrom": 0.059}, "structure_from_the_learned_potential": {"cubic_cell_side_angstrom": 14.046, "positions_angstrom": {"Ge": [[4.68, 13.173, 6.867], [9.29, 10.419, 10.532], [6.436, 13.242, 2.271], [7.651, 11.488, 12.056], [10.036, 3.397, 10.37], [8.025, 1.265, 7.84]], "Sb": [[3.517, 4.544, 2.364], [7.316, 1.649, 5.216], [13.086, 6.02, 9.942], [4.485, 5.265, 8.138], [8.81, 0.009, 11.968], [2.749, 0.518, 12.809], [6.859, 6.601, 9.091], [11.233, 5.401, 13.502], [13.773, 9.183, 12.348], [11.38, 4.213, 6.597], [10.126, 8.384, 6.092], [13.338, 8.126, 2.077], [3.498, 7.115, 0.885], [9.217, 2.149, 1.586], [13.277, 1.624, 13.93], [2.85, 4.721, 10.509], [6.956, 6.748, 12.023], [2.258, 11.267, 1.52], [6.417, 7.714, 1.33], [10.664, 10.785, 4.481]], "Si": [[0.387, 12.688, 5.869], [6.113, 9.08, 9.031], [10.358, 9.235, 13.895], [12.135, 11.376, 8.27], [5.754, 1.158, 10.57], [3.015, 7.406, 8.027], [6.639, 5.843, 4.263], [3.124, 0.801, 4.26], [0.959, 1.604, 3.814]], "Te": [[4.233, 9.538, 7.383], [10.641, 12.615, 6.627], [7.107, 8.315, 4.054], [2.264, 10.189, 12.941], [10.222, 8.164, 11.58], [3.274, 1.332, 10.127], [9.873, 1.1, 4.129], [2.719, 12.364, 4.799], [13.937, 0.004, 2.182], [12.644, 3.517, 11.293], [11.806, 6.439, 4.831], [13.448, 10.75, 4.504], [1.779, 3.03, 13.632], [1.095, 6.984, 6.436], [11.363, 12.029, 10.591], [6.953, 3.088, 9.444], [12.149, 8.889, 8.031], [10.384, 5.687, 8.85], [6.337, 0.942, 13.033], [5.057, 11.083, 1.346], [0.846, 4.081, 3.375], [10.228, 7.323, 1.501], [8.182, 10.232, 8.102], [0.53, 12.056, 8.296], [0.205, 6.718, 13.786], [2.203, 8.725, 2.907], [12.51, 10.54, 0.536], [10.573, 1.49, 8.41], [4.463, 1.101, 2.177], [4.138, 1.809, 6.323], [8.051, 4.612, 5.93], [0.235, 4.626, 7.755], [11.607, 3.687, 1.734], [2.214, 7.562, 10.412], [0.182, 13.653, 12.108], [10.428, 13.986, 0.251], [6.701, 12.762, 5.034], [4.188, 5.773, 4.839], [13.712, 1.087, 5.916], [5.587, 9.768, 11.405], [4.749, 4.961, 12.579], [8.626, 4.37, 12.76], [8.327, 10.616, 0.427], [6.806, 13.295, 9.18], [6.878, 4.904, 1.9]]}}, "structure_relaxed_by_dft": {"cubic_cell_side_angstrom": 14.046, "positions_angstrom": {"Ge": [[4.578, 12.983, 7.028], [9.12, 10.546, 10.566], [6.407, 13.111, 2.416], [7.331, 11.741, 11.896], [9.747, 3.007, 10.48], [8.119, 1.258, 7.753]], "Sb": [[3.816, 4.57, 2.277], [7.359, 1.43, 5.127], [12.885, 5.886, 9.814], [4.315, 5.158, 8.424], [9.185, 0.491, 11.698], [2.721, 0.47, 12.863], [6.758, 6.426, 9.191], [11.014, 5.408, 13.332], [14.046, 9.128, 12.153], [11.0, 4.309, 6.195], [10.204, 8.343, 6.011], [13.046, 8.034, 1.87], [3.594, 7.21, 0.94], [9.35, 2.191, 1.658], [13.298, 1.735, 13.952], [2.723, 4.836, 10.855], [6.889, 6.664, 12.101], [2.224, 11.142, 1.652], [6.539, 7.826, 1.411], [10.681, 10.743, 4.393]], "Si": [[0.385, 12.743, 5.877], [6.107, 8.92, 9.1], [10.207, 9.37, 13.812], [12.108, 11.449, 8.222], [5.787, 1.066, 10.466], [2.985, 7.369, 8.158], [6.708, 5.871, 4.37], [3.134, 0.813, 4.299], [1.018, 1.741, 3.817]], "Te": [[4.325, 9.341, 7.327], [10.601, 12.575, 6.513], [6.907, 8.389, 4.188], [2.378, 10.357, 12.987], [10.135, 8.277, 11.529], [3.307, 1.176, 10.148], [10.119, 1.184, 4.182], [2.692, 12.378, 4.81], [13.935, 0.179, 2.192], [12.434, 3.52, 11.381], [11.971, 6.548, 4.7], [13.493, 10.877, 4.413], [1.896, 2.968, 13.817], [1.064, 7.085, 6.555], [11.307, 12.04, 10.53], [6.968, 3.03, 9.376], [12.055, 8.974, 8.038], [10.348, 5.728, 8.576], [6.492, 0.897, 12.869], [5.066, 11.005, 1.331], [1.075, 4.225, 3.519], [10.05, 7.573, 1.493], [8.198, 10.01, 8.156], [0.493, 12.185, 8.327], [0.187, 6.705, 13.701], [2.182, 8.561, 2.955], [12.499, 10.483, 0.352], [10.637, 1.508, 8.254], [4.402, 0.873, 2.162], [4.207, 1.612, 6.464], [8.048, 4.53, 6.061], [0.412, 4.704, 7.769], [11.544, 3.937, 1.669], [2.4, 7.693, 10.631], [0.099, 13.698, 12.189], [10.555, 0.12, 0.073], [6.648, 12.577, 5.135], [4.359, 5.256, 4.989], [13.878, 1.168, 5.993], [5.573, 9.689, 11.426], [4.793, 4.762, 12.733], [8.441, 4.304, 12.836], [8.393, 11.0, 0.226], [6.829, 13.292, 8.988], [7.078, 4.981, 2.058]]}}, "run_times": ["a learned potential's quench at 0.5 K/ps in LAMMPS, 4 melts to a run, 4 runs (400 atoms): 4,784 to 4,822 s each on 4 vCPUs (AMD EPYC).", "a learned potential's quench of 6 small cells in LAMMPS (80 atoms): 202 s on 4 vCPUs (AMD EPYC).", "r²SCAN-D3 relaxation, 6 runs (79 to 81 atoms): 85 to 536 s each on 16 vCPUs (AMD EPYC, Intel Xeon).", "r²SCAN-D3 single point, 6 runs (79 to 81 atoms): 8 to 17 s each on 16 vCPUs (AMD EPYC, Intel Xeon).", "HSE06 single point, 6 runs (79 to 81 atoms): 33 to 81 s each on 16 vCPUs (AMD EPYC, Intel Xeon)."]}